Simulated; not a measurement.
{"material": "P4₂/mnm RuIn₃(101) on F-43m ZnSe(110)", "family": "junctions of semiconductors and insulators", "design": {"substrate": "ZnSe", "film": "RuIn3", "fit": 1}, "method": "One abrupt interface between two stoichiometric slabs in vacuum, at 0 K, with the film strained to the substrate. Indices are on the axes of each space group's standard setting. Each crystal was relaxed beforehand in r²SCAN+rVV10 in VASP. The learned potential PET-MAD ranked its faces and endings, and with D3 chose the arrangement, and but for magnetic metals and some other magnets set the film's thinning and inner displacements and each slab's far face, which DFT holds as they are. r²SCAN+rVV10 in our DFT code (PAW, 480 eV, dipole correction) relaxed up to 6 Å on each side of the interface, and the same atoms of each slab alone, for up to three pairs of endings. The values are those of the pair with the highest work of separation less the cost of its two cuts, which is the potential's less what the bare slabs gain in DFT. Band edges are those of the unstrained bulk crystals in HSE06, plus any spin–orbit shift from r²SCAN in VASP, lined up by the atoms' potentials in each slab's middle, and followed to the interface along any field there.", "check_against_measurements": {"summary": "The valence offsets were compared with published measurements on 103 pairs, whatever face was measured, and the conduction offsets on 40, many of them derived from measured gaps. They were 0.91 and 0.93 eV off (root mean square). Half of the valence offsets were within 0.38 eV, but 19 missed by over 1 eV, and the worst by 3.9 eV. Sorted afterwards, those with a face that is said to be made neutral by a partly filled plane, or with a warning of a field, did no better than predicting no change, and those with a gap of over 6 eV were about 1.2 eV off. The work and the dipole are unchecked. About a fifth of the library was added after this comparison: most of its magnets, ordered alloys and semimetals, every crystal of over 24 atoms, and those with Pr, Nd or a noble gas.", "properties": {"valence offset": {"bar": "missed, with a mean error in a change of 0.92 eV, against a bar of 0.35 and 1.76 for predicting no change", "least_change_taken_as_resolved": "0.95 eV"}, "conduction offset": {"bar": "missed, with a mean error in a change of 0.70 eV, against a bar of 0.35 and 1.42 for predicting no change", "least_change_taken_as_resolved": "0.95 eV"}}}, "known_limit": "Our DFT code often warns that a k-mesh, which is shifted off Γ, lacks the crystal's symmetry. For 107 bulk crystals with that warning, the HSE06 gaps were within 0.1 eV of VASP's. Its effect on the slabs is untested.", "warnings": ["Nothing tests how far the two crystals would react in time, or whether this interface could be grown. Other faces, endings or oxygen contents can give very different values."], "caution": "Some of these results are doubtful; see the notes after them.", "substrate": {"formula": "ZnSe", "space_group": "F-43m", "lattice_lengths_A": [5.645, 5.645, 5.645], "face": "(110)", "cells_in_the_ending": 1, "outer_planes_before_relaxing": "ZnSe, ZnSe at 2.0 Å", "on_the_relaxed_bare_face": "each element's outermost atom lies at a depth of 0.0 Å for Se and 0.6 Å for Zn", "hse06_gap_eV": 2.34, "r2scan_rvv10_gap_without_spin_orbit_coupling_eV": 1.87, "spin_orbit_coupling_included": true, "bare_ionisation_energy_eV": 6.18, "bare_electron_affinity_eV": 3.84}, "film": {"formula": "RuIn3", "space_group": "P4_2/mnm", "lattice_lengths_A": [7.008, 7.008, 7.279], "face": "(101)", "cells_in_the_ending": 1, "outer_planes_before_relaxing": "In, In at 0.5 Å, In at 1.1 Å, Ru₂ at 2.3 Å (the cut goes through a plane of In₂, and leaves it partly filled, with In)", "on_the_relaxed_bare_face": "each element's outermost atom lies at a depth of 0.0 Å for In and 2.0 Å for Ru", "note": "The lattice lengths are the unstrained crystal's, and the bare levels the strained film's.", "hse06_gap_eV": 0.56, "r2scan_rvv10_gap_without_spin_orbit_coupling_eV": 0.38, "spin_orbit_coupling_included": true, "bare_ionisation_energy_eV": 4.35, "bare_electron_affinity_eV": 3.79}, "fit": "1 cell of RuIn₃(101) on 3 of ZnSe(110), with [010] along [1-1-2], in 67.6 Å² and 140 atoms; the film is strained by −1.4% and −3.2% in the plane and +1.6% along its normal", "values": {"valence_offset_eV": 0.69, "conduction_offset_eV": -1.1, "work_of_separation_J_per_m2": 0.88, "shortest_distance_across_A": 2.46, "interface_dipole_eV": -1.14, "alignment": "straddling (type I), with the lower conduction edge in RuIn₃ and the higher valence edge in RuIn₃"}, "standard_errors": {"work_of_separation_J_per_m2": 0.04, "valence_offset_eV": 0.12, "conduction_offset_eV": 0.12, "interface_dipole_eV": 0.23, "shortest_distance_across_A": 0.03}, "definitions": {"valence_offset_eV": "The film's valence edge less the substrate's.", "conduction_offset_eV": "The film's conduction edge less the substrate's.", "work_of_separation_J_per_m2": "The energy to part the interface into two relaxed slabs, with the film still strained.", "shortest_distance_across_A": "The shortest distance between an atom of the substrate and one of the film.", "interface_dipole_eV": "How far joining raises the film's levels against the substrate's, from where a common vacuum level puts them.", "standard_errors": "Rough allowances for tied endings, a field in a slab, charge in r²SCAN's bands or a semimetal's gap on the k-mesh. They aren't statistical, and leave out the method's own error."}, "search": ["the learned potential PET-MAD, with D3's dispersion, relaxed 96 placings of 3 pairs of endings, and has a work of separation of 1.03 J/m² for this one", "ZnSe ends, before relaxing and in one cell of its face, in ZnSe, ZnSe at 2.0 Å", "RuIn₃ ends, before relaxing and in one cell of its face, in In, In at 0.5 Å, In at 1.1 Å, Ru₂ at 2.3 Å (the cut goes through a plane of In₂, and leaves it partly filled, with In)"], "other_endings": ["in the same DFT with RuIn₃ ending in In, In₂ at 0.5 Å, Ru₂ at 1.7 Å, In₂ at 2.1 Å (the cut goes through a plane of In₂, and leaves it partly filled, with In), which ranks 0.01 J/m² behind: valence offset +0.93 eV, conduction offset −0.85 eV, dipole −0.69 eV and work of separation 0.95 J/m², with a bare ionisation energy of 4.56 eV for RuIn₃ and Ru–Zn nearest across (its joined cell's furthest atom, of Zn, moved 1.04 Å; less sure, for next to no gap in the joined cell and states deep in a bare slab's gap)", "in the same DFT with RuIn₃ ending in In, In₂ at 0.4 Å, Ru₂ at 0.8 Å, In₂ at 2.0 Å (the cut goes through a plane of In₂, and leaves it partly filled, with In), which ranks 0.04 J/m² behind: valence offset +0.98 eV, conduction offset −0.81 eV, dipole −0.84 eV and work of separation 0.97 J/m², with a bare ionisation energy of 4.36 eV for RuIn₃ and Ru–Zn nearest across (its joined cell's furthest atom, of In, moved 0.87 Å; less sure, for a field in a slab, next to no gap in the joined cell and states deep in a bare slab's gap)", "another pair of endings ties with the first, in this ranking or in the potential's alone, so its values could have come first"], "bonding": "shortest distance across 2.46 Å (Ru–Zn, the film's atom first); contacts within 1.17 times their covalent radii and 0.7 Å of both atoms' shortest: Ru–Zn 3.0 per nm² at 2.46–2.57 Å, In–Zn 4.4 per nm² at 2.56–2.98 Å, In–Se 5.9 per nm² at 2.67–2.90 Å", "structure": {"cell_A": [[3.991, 5.645, 0.0], [-7.983, 5.645, 0.0], [0.0, 0.0, 60.48]], "symbols": "Zn Se Zn Se Zn Se Zn Se Zn Se Zn Se Zn Se Zn Se Zn Se Zn Se Zn Se Zn Se Zn Se Zn Se Zn Se Zn Se Zn Se Zn Se Zn Se Zn Se Zn Se Zn Se Zn Se Zn Se Zn Se Zn Se Zn Se Zn Se Zn Se Zn Se In In In Ru Ru In In In In In In Ru Ru In In In In In In Ru Ru In In In In In In Ru Ru In In In In In In Ru Ru In In In In In In Ru Ru In In In In In In Ru Ru In In In In In In Ru Ru In In In In In In Ru Ru In In In In In In Ru Ru In In In", "substrate_atoms": 60, "positions_from_the_learned_potential_A": [[-2.0, 8.88, 8.27], [-3.99, 4.36, 7.64], [-3.99, 5.63, 9.71], [-2.0, 7.05, 9.81], [-1.99, 8.48, 11.81], [-3.99, 9.9, 11.76], [-3.99, 5.64, 13.78], [-2.0, 7.06, 13.78], [-2.0, 8.47, 15.77], [-3.99, 9.88, 15.77], [-3.99, 5.64, 17.77], [-2.0, 7.06, 17.77], [-2.0, 8.47, 19.77], [-3.99, 9.88, 19.77], [-4.0, 5.64, 21.79], [-2.01, 7.05, 21.76], [-2.09, 8.59, 23.65], [-3.96, 10.07, 23.95], [-4.13, 5.9, 27.03], [-2.07, 7.14, 25.71], [1.99, 3.24, 8.27], [-3.99, 10.0, 7.64], [-3.99, 11.28, 9.71], [-5.99, 7.05, 9.81], [2.0, 2.83, 11.81], [0.0, 4.25, 11.76], [0.0, 0.0, 13.78], [-5.99, 7.06, 13.78], [2.0, 2.82, 15.77], [0.0, 4.23, 15.77], [0.0, 0.0, 17.77], [-5.99, 7.06, 17.77], [2.0, 2.82, 19.77], [0.0, 4.23, 19.77], [-3.97, 11.23, 21.83], [-5.98, 7.06, 21.78], [-5.82, 8.56, 23.69], [0.0, 4.12, 23.63], [-0.09, 1.07, 26.86], [-5.84, 7.43, 25.98], [-2.0, 3.24, 8.27], [-0.0, 4.36, 7.64], [0.0, 5.63, 9.71], [2.0, 7.05, 9.81], [-1.99, 2.83, 11.81], [-3.99, 4.25, 11.76], [0.0, 5.64, 13.78], [-2.0, 1.41, 13.78], [-2.0, 2.82, 15.77], [-3.99, 4.23, 15.77], [0.0, 5.64, 17.77], [2.0, 7.06, 17.77], [-2.0, 2.82, 19.77], [-3.99, 4.23, 19.77], [-0.01, 5.66, 21.74], [2.0, 7.0, 21.66], [-2.09, 2.87, 23.52], [-4.02, 4.29, 23.88], [-0.04, 5.48, 25.59], [1.87, 7.06, 25.47], [-1.25, 7.23, 52.84], [-0.77, 3.5, 52.73], [-3.88, 4.06, 52.07], [-5.14, 9.32, 50.68], [-1.83, 5.43, 51.0], [0.83, 5.36, 50.71], [-4.07, 6.96, 50.63], [0.86, 2.01, 50.53], [-1.09, 7.74, 49.9], [-2.81, 10.3, 49.87], [-1.99, 2.92, 49.71], [2.98, 6.19, 49.29], [-4.22, 4.48, 49.31], [-2.04, 5.51, 48.11], [-5.33, 9.34, 48.12], [-5.03, 6.31, 47.63], [1.0, 6.29, 47.59], [0.03, 1.42, 47.03], [-0.71, 8.84, 47.03], [-0.95, 6.36, 45.84], [-5.72, 8.1, 45.84], [-3.14, 7.93, 45.43], [0.08, 4.01, 45.42], [-2.93, 4.83, 45.03], [3.06, 4.83, 45.03], [1.28, 7.37, 44.62], [-5.93, 5.64, 44.64], [-0.9, 8.94, 44.21], [-0.13, 1.55, 44.21], [-5.88, 8.23, 43.02], [-1.15, 6.46, 43.02], [-0.86, 3.37, 42.46], [-2.85, 9.01, 42.47], [-3.81, 4.14, 41.9], [3.43, 5.91, 41.9], [-4.79, 9.08, 40.71], [-1.58, 5.17, 40.71], [1.0, 5.0, 40.3], [-3.76, 6.73, 40.29], [1.21, 1.9, 39.9], [-0.78, 7.54, 39.9], [-2.56, 10.08, 39.49], [-1.79, 2.71, 39.51], [3.24, 6.01, 39.08], [-3.97, 4.27, 39.08], [-1.74, 5.31, 37.89], [-4.99, 9.18, 37.89], [-4.7, 6.08, 37.33], [1.29, 6.08, 37.34], [0.33, 1.21, 36.77], [-0.41, 8.62, 36.77], [-0.65, 6.15, 35.58], [-5.42, 7.89, 35.58], [-2.84, 7.72, 35.17], [0.38, 3.8, 35.16], [-2.63, 4.62, 34.77], [-4.62, 10.26, 34.77], [1.58, 7.15, 34.36], [-5.63, 5.43, 34.38], [-0.6, 8.73, 33.95], [0.17, 1.34, 33.95], [-5.6, 8.01, 32.74], [-0.87, 6.28, 32.77], [-0.59, 3.15, 32.21], [-2.58, 8.76, 32.18], [-3.58, 3.97, 31.65], [3.74, 5.67, 31.73], [-4.57, 8.87, 30.48], [-1.35, 5.0, 30.52], [1.22, 4.86, 30.12], [-3.54, 6.55, 29.92], [-6.5, 7.37, 29.58], [-0.58, 7.37, 29.6], [-2.32, 9.9, 29.1], [-1.65, 2.42, 29.32], [3.52, 5.79, 29.07], [-3.72, 4.12, 28.81], [-1.28, 4.87, 27.77], [-5.12, 9.45, 27.57], [-4.01, 3.01, 26.53]], "relaxed_positions_A": [[-2.0, 8.88, 8.27], [-3.99, 4.36, 7.64], [-3.99, 5.63, 9.71], [-2.0, 7.05, 9.81], [-1.99, 8.48, 11.81], [-3.99, 9.9, 11.76], [-3.99, 5.64, 13.78], [-2.0, 7.06, 13.78], [-2.0, 8.47, 15.77], [-3.99, 9.88, 15.77], [-3.99, 5.64, 17.77], [-2.0, 7.06, 17.77], [-2.0, 8.47, 19.77], [-3.99, 9.88, 19.77], [-3.99, 5.64, 21.78], [-2.0, 7.05, 21.76], [-2.08, 8.57, 23.66], [-3.95, 10.05, 23.94], [-4.07, 5.93, 27.06], [-2.03, 7.17, 25.78], [1.99, 3.24, 8.27], [-3.99, 10.0, 7.64], [-3.99, 11.28, 9.71], [-5.99, 7.05, 9.81], [2.0, 2.83, 11.81], [0.0, 4.25, 11.76], [0.0, 0.0, 13.78], [-5.99, 7.06, 13.78], [2.0, 2.82, 15.77], [0.0, 4.23, 15.77], [0.0, 0.0, 17.77], [-5.99, 7.06, 17.77], [2.0, 2.82, 19.77], [0.0, 4.23, 19.77], [-3.96, 11.23, 21.83], [-5.97, 7.05, 21.78], [-5.81, 8.56, 23.69], [0.01, 4.12, 23.63], [-0.11, 1.07, 26.9], [-5.84, 7.4, 25.98], [-2.0, 3.24, 8.27], [-0.0, 4.36, 7.64], [0.0, 5.63, 9.71], [2.0, 7.05, 9.81], [-1.99, 2.83, 11.81], [-3.99, 4.25, 11.76], [0.0, 5.64, 13.78], [-2.0, 1.41, 13.78], [-2.0, 2.82, 15.77], [-3.99, 4.23, 15.77], [0.0, 5.64, 17.77], [2.0, 7.06, 17.77], [-2.0, 2.82, 19.77], [-3.99, 4.23, 19.77], [-0.01, 5.65, 21.74], [2.01, 6.99, 21.66], [-2.08, 2.85, 23.52], [-4.01, 4.27, 23.88], [-0.04, 5.45, 25.61], [1.88, 7.02, 25.47], [-1.35, 7.33, 52.89], [-0.87, 3.59, 52.79], [-3.98, 4.15, 52.12], [-5.24, 9.41, 50.73], [-1.93, 5.53, 51.05], [0.73, 5.46, 50.76], [-4.17, 7.05, 50.68], [0.76, 2.1, 50.58], [-1.19, 7.84, 49.95], [-2.91, 10.4, 49.92], [-2.09, 3.02, 49.76], [2.88, 6.28, 49.34], [-4.32, 4.58, 49.36], [-2.14, 5.6, 48.16], [-5.43, 9.44, 48.17], [-5.13, 6.4, 47.68], [0.9, 6.38, 47.64], [-0.07, 1.52, 47.08], [-0.81, 8.93, 47.08], [-1.05, 6.46, 45.89], [-5.82, 8.2, 45.89], [-3.24, 8.03, 45.48], [-0.02, 4.11, 45.47], [-3.03, 4.93, 45.08], [2.96, 4.93, 45.08], [1.18, 7.46, 44.67], [-6.03, 5.74, 44.69], [-1.0, 9.04, 44.26], [-0.23, 1.65, 44.26], [-5.98, 8.33, 43.07], [-1.25, 6.56, 43.08], [-0.96, 3.46, 42.52], [-2.95, 9.11, 42.52], [-3.91, 4.24, 41.95], [3.33, 6.01, 41.95], [-4.89, 9.17, 40.76], [-1.68, 5.27, 40.76], [0.9, 5.1, 40.35], [-3.86, 6.83, 40.34], [1.11, 2.0, 39.95], [-0.88, 7.64, 39.95], [-2.66, 10.18, 39.54], [-1.89, 2.81, 39.56], [3.14, 6.11, 39.13], [-4.07, 4.37, 39.13], [-1.84, 5.4, 37.94], [-5.09, 9.28, 37.95], [-4.8, 6.18, 37.38], [1.19, 6.18, 37.39], [0.23, 1.31, 36.82], [-0.51, 8.72, 36.82], [-0.75, 6.24, 35.63], [-5.52, 7.99, 35.63], [-2.94, 7.81, 35.22], [0.28, 3.9, 35.21], [-2.73, 4.71, 34.82], [-4.72, 10.36, 34.82], [1.48, 7.25, 34.41], [-5.73, 5.53, 34.43], [-0.7, 8.83, 34.0], [0.07, 1.44, 34.0], [-5.69, 8.11, 32.78], [-0.94, 6.35, 32.82], [-0.69, 3.22, 32.26], [-2.66, 8.79, 32.21], [-3.63, 4.03, 31.67], [3.71, 5.72, 31.79], [-4.62, 8.97, 30.44], [-1.38, 5.07, 30.54], [1.17, 4.88, 30.18], [-3.54, 6.61, 29.91], [-6.48, 7.35, 29.57], [-0.55, 7.39, 29.61], [-2.28, 9.87, 29.09], [-1.61, 2.43, 29.37], [3.54, 5.74, 29.13], [-3.67, 4.14, 28.85], [-1.21, 4.86, 27.8], [-5.11, 9.46, 27.51], [-3.92, 3.05, 26.51]], "largest_force_eV_per_A": 0.076}, "notes_on_the_results": {"warnings": ["Alone, the slab of RuIn₃ has states deep in its gap, as a face that isn't fully reconstructed does. Its bare levels, the dipole and the work may therefore be far from a real surface's, and so may the line-up where the crystals hardly bond.", "The joined cell has next to no gap in r²SCAN, so the offsets depend on how the states there are filled.", "The joined cell has rearranged, moving an atom of Zn in ZnSe by 1.6 Å and an atom of In in RuIn₃ by 2.6 Å, and another search could end elsewhere."]}, "run_times": ["structure search with the learned potential PET-MAD and D3 (140 atoms): 589 s on 16 vCPUs (AMD EPYC).", "r²SCAN+rVV10 potentials and edges of a bulk crystal in our DFT code, 2 runs (2 to 16 atoms): 5 to 7 s each on 16 vCPUs (AMD EPYC, Intel Xeon).", "HSE06 band edges of a bulk crystal in our DFT code (2 atoms): 6 s on 16 vCPUs (AMD EPYC).", "HSE06 band edges of a bulk crystal in our DFT code (16 atoms): 5 s on 60 vCPUs (AMD EPYC).", "r²SCAN+rVV10 relaxation of a slab in our DFT code, 7 runs (60 to 140 atoms): 19 to 1,163 s each on 16 vCPUs (AMD EPYC, Intel Xeon).", "r²SCAN+rVV10 single point of a slab in our DFT code, 7 runs (60 to 140 atoms): 28 to 357 s each on 16 vCPUs (AMD EPYC, Intel Xeon)."]}